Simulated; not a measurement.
{"formula": "Ru2O2F3", "space_group": "C2/c", "property": "lattice thermal conductivity", "of": {"temperature_K": 300}, "method": {"name": "harmonic phonons by finite displacements in r²SCAN", "program": "The DFT code for the forces and phonopy 4.13 for the interpolation, with our own scripts for the force constants and sums"}, "notes": ["The remaining notes are on the crystal's structure and ground state.", "r²SCAN can choose the wrong magnetic order, or give one to a crystal that really has none."], "caution": "Some of these results are doubtful; see the notes after them.", "values": {"conductivity_W_per_m_K": null}, "structure": {"cell": {"a": 12.268, "b": 4.897, "c": 5.396, "beta": 106.61}, "sites": [["Ru", "8f", 0.1593, 0.2453, 0.3217], ["O", "8f", 0.1965, 0.085, 0.6643], ["F", "4e", 0, 0.0949, 0.25], ["F", "8f", 0.104, 0.416, 0.9693]], "relaxed_in": "r²SCAN", "starting_structure": "a guess, made by putting other elements into another crystal's structure, and relaxing or resizing it with learned potentials"}, "ground_state": {"method": "r²SCAN", "program": "dft", "energy_above_hull_meV_per_atom": 0, "magnetic_order": "antiferromagnetic"}, "notes_on_the_results": {"notes": ["No conductivity was calculated, since the Boltzmann equation needs every phonon to be real.", "Harmonic force constants are symmetric, but those from this crystal's frozen waves depart from that by up to 1 eV/Å², where under 0.01 is usual. So the waves' forces are unsound, perhaps because the electrons didn't keep one state as the atoms moved, and they don't show whether the crystal would distort. None of the spectrum's numbers counts as a value.", "With so small a gap the electrons are smeared by 0.15 eV, as a metal's are, which can put some of them across it.", "There are imaginary modes at 2 of the 6 wavevectors that were calculated. The lowest calculated mode is 314i cm⁻¹ at Γ. It has 65% of its kinetic energy on O, 22% on F and 14% on Ru. O moves furthest.", "The remaining notes are on the crystal's structure and ground state.", "In r²SCAN, a gap as narrow as this crystal's is often half the real one, or less."], "on_the_method": {"known_error": "This calculation's forces are unsound, so the errors that the method had in our tests don't apply to it."}}, "run_times": {"this_property": ["r²SCAN single point, 98 runs (spin-polarised): from 32 s (28 atoms, 144 k-points) to 7.2 min (56 atoms, 72 k-points) on 16 vCPUs (AMD EPYC), summing to 6.3 h.", "phonopy, phonon spectrum and thermal properties from given force constants (14 atoms): 2 s on 4 vCPUs (AMD EPYC).", "phonopy, phonon density of states from given force constants (14 atoms): 2 s on 4 vCPUs (AMD EPYC).", "Together these used 101 vCPU-hours."]}}